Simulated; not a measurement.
{"formula": "Fe2Bi3", "space_group": "R-3c", "property": "Bader charges", "method": {"name": "r²SCAN, with Bader's analysis of the density", "program": "our DFT code", "known_error": "In our tests on over 100 crystals, our DFT code's and VASP's mean charges of an element differed by 0.01 e in the median, and by about 0.3 e at most, in perchlorates, where our DFT code's match a calculation with all the electrons."}, "notes": ["A Bader charge is not an oxidation state: in a salt it's usually smaller, and in an alloy it also counts how the atoms share the space.", "Our own script averages the atoms' charges, and gives any maximum of the density on a bond between two like atoms of a non-metal or metalloid to those atoms.", "Electrons between the atoms, as in an electride, count as an atom's unless the density has a maximum there.", "The values leave out spin–orbit coupling.", "The remaining notes are on the crystal's structure and ground state.", "r²SCAN can give a metal moments that are too large, or that the real one lacks, and can choose the wrong order."], "structure": {"cell": {"a": 7.046, "c": 16.691}, "sites": [["Fe", "12c", 0, 0, 0.1756], ["Bi", "18e", 0.353, 0, 0.25]], "relaxed_in": "r²SCAN", "starting_structure": "a guess, made by putting other elements into a known structure and scaling its cell"}, "values": {"mean_charges_e": {"Fe": 0.22, "Bi": -0.15}, "mean_basin_volumes_Å3": {"Fe": 14.3, "Bi": 30.3}}, "ground_state": {"method": "r²SCAN", "program": "our DFT code", "energy_above_hull_meV_per_atom": 324, "magnetic_order": "antiferromagnetic"}, "run_times": {"this_property": ["Our DFT code, r²SCAN single point with Bader charges (10 atoms, 7×7×7 k-mesh, spin-polarised): 54 s on 16 vCPUs (AMD EPYC)."]}}